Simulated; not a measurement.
{"property": "ideal shear strength", "host": "Ru2Al3", "host_structure": "Os2Al3-type", "load": "shear on (0 0 1) along [0 1 0]", "series": ["Ideal strengths of Os2Al3-type Ru2Al3", "The ideal strength of Os2Al3-type crystals in shear on (0 0 1) along [0 1 0]"], "definition": "The crystal's (0 0 1) planes, whose normal is z, are sheared evenly towards [0 1 0], which is x, with its atoms and the other five stresses relaxed. The ideal strength is the first peak of the true stress against the engineering strain, along a path that keeps the cell's periodicity and the symmetry that the load leaves. It is an upper bound for a crystal with no defects, and real ones usually fail far below it.", "method": "r²SCAN, PBEsol and RPBE each relaxed the crystal and followed its own path, in VASP 6.6.1 (a patched build), in a cell of 5 atoms with 1,600 k-points and Methfessel–Paxton smearing of 0.2 eV. All values are from plane waves to 600 eV and the PAW datasets Ru_sv_GW and Al. Stresses were corrected for the basis's Pulay stress. An optimiser of ours relaxed whatever the load's symmetry leaves free, until what was left should change the stress by about 1% or 0.02 GPa, though a point, even the peak, can be some 6% high where the crystal is about to give way. The highest point was then nudged, within that symmetry, and relaxed again more tightly. A fall of under 2% or 0.12 GPa isn't counted as a peak. The peak is the highest calculated point, so its strain can be off by half a step, and its stress can be about 2% low. The runs had no spin, and at the highest stress a start from parallel moments found no lower state. r²SCAN's path was tested near its highest stress, and further back if it was unstable there. The test took the phonons by finite displacements (Phonopy), at the 6 wavevectors of a supercell of 30 atoms with 96 k-points, and long waves in every direction from the elastic constants under that stress. It misses instabilities at other wavevectors, and any that has healed by that strain. Wavevectors are in the conventional cell's reciprocal vectors. There is no spin–orbit coupling, zero-point motion or temperature.", "known_errors": "On the cases calculated so far, the main method missed its check against published measurements, most of them taken from abstracts or at second hand: a crystal's lowest limit in shear differed from the stress at an indenter's first pop-in by 38% (1.9 GPa) at the median of 22 crystals, and was the higher in 12, and the order was right in 83% of the pairs whose measurements differ by over 30%. In a sample of cases, a finer k-mesh with less smearing moved most peaks by under 1%, but several metals' by up to 7%. Where a curve pauses, the mesh can also decide whether that pause counts as the first peak, and so change the value severalfold. Single points in a second code, our DFT code, on the same structures gave most peak stresses within 2%, and all over 1 GPa within 6%. A metal's first slope is less certain than its peak. ", "peak_stress_GPa": {"r2SCAN": 17.8, "PBEsol": 16.9, "RPBE": 14.4}, "agreement": "The methods span 3.4 GPa, or 21% of their mean size.", "strain_at_the_peak_percent": {"r2SCAN": 22.9, "PBEsol": 22.8, "RPBE": 21.0}, "how_the_path_ends": {"r2SCAN, PBEsol and RPBE": "The stress passes through a smooth peak."}, "earlier_instability": "In r²SCAN no tested phonon or long wave is clearly unstable at a strain of 17.5%, where the stress is 96% of its highest.", "peak_stress_over_modulus_under_this_load_r2SCAN": 0.142, "unstrained_crystal": {"space_group": "I4/mmm (139)", "conventional_cell_to_which_the_indices_refer": {"r2SCAN": {"a_ang": 3.076, "c_ang": 14.265}, "PBEsol": {"a_ang": 3.075, "c_ang": 14.252}, "RPBE": {"a_ang": 3.119, "c_ang": 14.439}}, "modulus_under_this_load_from_the_elastic_constants_r2SCAN_GPa": 125, "the_same_from_a_parabola_through_the_path's_first_three_points_r2SCAN_GPa": 125, "structure_r2SCAN": {"cell_ang": [[1.538, 1.538, 7.132], [-1.538, -1.538, 7.132], [1.538, -1.538, -7.132]], "atoms_ang": ["Ru 0.000 0.000 5.622", "Ru 0.000 0.000 8.643", "Al 0.000 0.000 0.000", "Al 0.000 0.000 2.768", "Al 0.000 0.000 11.497"]}}, "path_r2SCAN": {"columns": ["strain_percent", "stress_GPa", "energy_meV_per_atom", "volume_change_percent", "strain_along_z_percent", "the_Ru–Al_bond_that_stretches_most_ang"], "rows": ["0.0 | 0.0 | 0.0 | 0.0 | 0.0 | 2.648", "1.4 | 1.75 | 1.0 | 0.0 | 0.0 | 2.666", "3.5 | 4.37 | 6.4 | 0.1 | 0.0 | 2.694", "7.0 | 8.61 | 25.6 | 0.4 | 0.1 | 2.745", "10.5 | 12.4 | 56.8 | 0.9 | 0.2 | 2.802", "14.0 | 15.5 | 98.4 | 1.6 | 0.3 | 2.866", "17.5 | 17.1 | 147.5 | 2.5 | 0.4 | 2.949", "21.0 | 17.7 | 199.7 | 3.7 | 0.3 | 3.043", "22.9 | 17.8 | 229.3 | 4.4 | 0.3 | 3.1", "24.5 | 17.8 | 253.2 | 5.0 | 0.4 | 3.147", "26.2 | 17.4 | 279.2 | 5.7 | 0.5 | 3.207", "28.0 | 16.4 | 303.7 | 6.6 | 0.9 | 3.278"]}, "tests_of_stability_r2SCAN": {"columns": ["strain_percent", "lowest_phonon", "stiffness_of_the_softest_long_wave_GPa"], "rows": ["17.5 | 1.79 THz at q = (0.333, 0.5, 0.5) | 29.0"]}, "path_PBEsol_strain_percent_and_stress_GPa": "0.0 0.0; 1.4 1.68; 3.5 4.2; 7.0 8.21; 10.5 11.8; 14.0 14.8; 17.5 16.2; 21.0 16.8; 22.8 16.9; 24.5 16.9; 26.2 16.4; 28.0 15.4", "path_RPBE_strain_percent_and_stress_GPa": "0.0 0.0; 1.4 1.5; 3.5 3.73; 7.0 7.27; 10.5 10.4; 14.0 12.9; 17.5 13.9; 21.0 14.4; 24.5 14.4; 28.0 13.1", "at_the_highest_stress_r2SCAN": {"space_group": "C2/m (12)", "stresses_xx_yy_zz_yz_xz_xy_GPa_tension_positive": [-0.01, -0.01, 0.01, 0.0, 17.8, 0.0], "bonds_in_the_cell_with_their_lengths_unstrained_and_here_ang": ["4 Ru–Al: 2.65 to 3.10", "1 Ru–Ru: 3.02 to 3.39", "2 Al–Al: 2.70 to 2.89", "1 Al–Al: 3.08 to 3.20", "2 Al–Al: 2.77 to 2.86", "4 Ru–Al: 2.51 to 2.58", "1 Al–Al: 3.08 to 3.08", "2 Ru–Al: 2.85 to 2.81", "4 Ru–Al: 2.51 to 2.46", "2 Al–Al: 2.70 to 2.60", "4 Ru–Al: 2.65 to 2.45"], "structure": {"cell_ang": [[3.176, 1.598, 7.157], [0.097, -1.598, 7.157], [-0.097, -1.598, -7.157]], "atoms_ang": ["Ru 1.050 0.000 5.564", "Ru 2.223 0.000 8.750", "Al 0.000 0.000 0.000", "Al 0.686 0.000 2.778", "Al 2.587 0.000 11.536"]}}, "run_times": ["r²SCAN relaxation of the crystal, in VASP (5 atoms): 2,189 s on 32 vCPUs (AMD EPYC).", "r²SCAN relaxations along the path, in VASP, 4 runs (5 atoms): 1,234 to 1,408 s each on 32 vCPUs (AMD EPYC, Intel Xeon).", "r²SCAN single point at the peak, and a trial of moments, in VASP (5 atoms): 758 s on 32 vCPUs (AMD EPYC).", "r²SCAN phonons and stiffness of the unstrained crystal, in VASP (20 atoms): 3,780 s on 32 vCPUs (AMD EPYC).", "r²SCAN phonons and stiffness of the strained crystal, in VASP (30 atoms): 10,832 s on 32 vCPUs (AMD EPYC).", "PBEsol relaxation of the crystal, in VASP (5 atoms): 140 s on 32 vCPUs (AMD EPYC).", "PBEsol relaxations along the path, in VASP, 2 runs (5 atoms): 835 to 1,214 s each on 32 vCPUs (AMD EPYC).", "RPBE relaxation of the crystal, in VASP (5 atoms): 182 s on 32 vCPUs (AMD EPYC).", "RPBE relaxations along the path, in VASP, 2 runs (5 atoms): 296 to 1,324 s each on 32 vCPUs (AMD EPYC)."]}